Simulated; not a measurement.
{"formula": "Ba3LaBiS6", "space_group": "R-3c", "property": "band gap", "method": {"name": "HSE06, without phonons or spin–orbit coupling, but for the values that name the coupling", "program": "dft", "known_error": "In our tests on 56 compounds of Tl, Pb or Bi, HSE06 without spin–orbit coupling missed the measured gap by 0.5 eV on average, and was usually too wide."}, "notes": ["The change that spin–orbit coupling makes to the gap is from HSE06 made self-consistent with it.", "In our tests on 16 gaps under 4 eV, HSE06 with the coupling was 0.2 eV narrower than measured on average, and it can be 1 eV narrower in an ionic crystal."], "values": {"band_gap_eV": 2.8, "gap_type": "direct", "valence_top_at": "Γ", "conduction_bottom_at": "Γ", "least_direct_gap_eV": 2.8, "band_gap_with_spin_orbit_eV": 2.56, "least_direct_gap_with_spin_orbit_eV": 2.56}, "structure": {"cell": {"a": 12.252, "c": 14.537}, "sites": [["Ba", "18e", 0.3806, 0, 0.25], ["La", "6a", 0, 0, 0.25], ["Bi", "6b", 0, 0, 0], ["S", "36f", 0.0273, 0.1911, 0.3822]], "relaxed_in": "r²SCAN+rVV10", "starting_structure": "a guess, made by putting other elements into another crystal's structure, and relaxing or resizing it with learned potentials"}, "ground_state": {"method": "r²SCAN+rVV10", "program": "dft", "energy_above_hull_meV_per_atom": 0, "band_gap_eV": 2.31, "band_gap_with_spin_orbit_eV": 2.13, "magnetic_order": "none"}, "run_times": {"this_property": ["HSE06 single point with band energies (22 atoms, 3×3×3 k-mesh, bands at 5 k-points): 71 s on 16 vCPUs (AMD EPYC).", "HSE06 single point (22 atoms, 2×2×2 k-mesh): 17 s on 16 vCPUs (AMD EPYC).", "HSE06+SOC single point (22 atoms, 2×2×2 k-mesh): 87 s on 16 vCPUs (AMD EPYC).", "Together these used 47 vCPU-minutes."]}}